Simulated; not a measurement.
{"series": "The size of Na on a site of Al in crystals with a gap, at the charge 0", "what_changes": "the host", "about": "These values are gathered from the members' own records, and the series may have further members that aren't given here. A pair of members is compared in the methods that have both. The methods disagree on it if two put it in opposite orders, each by more than any stated margin, and it's otherwise too close to tell if one is within that margin. Signs are counted likewise. A percentage is null where the mean size is within the margin. Agreement between methods doesn't show that they're right.", "quantities": [{"quantity": "the relaxation volume, in Å³", "methods_and_checks": ["Plane-wave PAW DFT, from supercells' stresses, with each method on its own lattice. Against measurements, and as a share of their mean size, HSE06 missed the volumes of 12 dopants in Si, Ge, GaAs and diamond by 20% on average, the pressure shifts of 16 levels in Si, Ge, GaAs and InP by 19%, and the traceless dipoles of 6 defects in Si and diamond by 26%, with every clear sign right. Most of those levels' shifts are largely the band's own. No other host was checked, and so no oxide or nitride."], "members": [{"member": "wurtzite AlN", "HSE06": 9.8, "DD-r²SCAN": 9.6, "r²SCAN": 9.5}, {"member": "α-Al2O3", "HSE06": 9.7, "DD-r²SCAN": 9.2, "r²SCAN": 8.8, "HSEsol": 9.2}], "agreement": {"margin": 0.7, "all methods": {"on_each_member's_sign": {"agree": 2, "disagree": 0}, "on_each_pair's_order": {"agree": 0, "disagree": 0, "too_close_to_tell": 1}}, "DD-r²SCAN against HSE06": {"on_each_member's_sign": {"agree": 2, "disagree": 0}, "on_each_pair's_order": {"agree": 0, "disagree": 0, "too_close_to_tell": 1}, "mean_difference": -0.35, "mean_absolute_difference_as_percent_of_the_mean_size": 3.6, "mean_absolute_difference_in_changes_between_members_as_percent_of_their_mean_size": null}, "r²SCAN against HSE06": {"on_each_member's_sign": {"agree": 2, "disagree": 0}, "on_each_pair's_order": {"agree": 0, "disagree": 0, "too_close_to_tell": 1}, "mean_difference": -0.6, "mean_absolute_difference_as_percent_of_the_mean_size": 6.2, "mean_absolute_difference_in_changes_between_members_as_percent_of_their_mean_size": null}}}]}